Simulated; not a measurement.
{"what": "One Ar atom of 35 eV hits Si(100)-(2×1), with one Br on each dimer atom, along the normal, as an ion from a plasma would", "aimed_at": "a point 0.1 Å from the highest Si atom", "series": "Other records change one of the energy, the projectile, the angle, the aim and the surface.", "method": "Born–Oppenheimer dynamics on r²SCAN forces from plane-wave PAW DFT in VASP, at a cutoff of 400 eV, with the PAW files Si_GW, H_GW, Br_GW and Ar_GW, the Γ point, Gaussian smearing of 0.08 eV and no dipole correction. Our script moved the atoms by velocity Verlet, with a varying time step. The slab was relaxed in r²SCAN, to forces of 0.04 eV/Å, and starts at rest, with no thermal or zero-point motion. The Ar arrives as a neutral atom with 35 eV far from the surface, and stands for an ion that has been neutralised on its way in. The atoms at the slab's back are on weak springs, with friction and a mass of at least 16 daltons, so that they take up the shock as a deep solid would. Atoms over 6.1 Å to the side of the first contact have a weaker friction, which takes up what would have spread sideways, unless the projectile has touched them or they're off their sites. Spin-polarised states are tried as atoms come loose. They're also tried every 70 steps while a bond is broken. If a trial's state is lower, and the atom or group that gains the moment is loose, that gets the difference back as motion, having been pulled back by too high a state. Otherwise the difference is lost. Whatever comes clear of the slab is taken out of the cell, and its energy is corrected for the rest of its way by calculating it and the slab apart. The run ends 60 fs after the last atom had 1 eV or was on its way out, or at a limit of time or steps. It goes on for up to 510 fs after the hardest collision while a halogen, or a projectile heavier than He, is driven in and most of the energy is potential, since it may then rebound. If a bond has changed, an atom other than H is over 2 Å from its place, or the slab has gained or lost an atom, it's then relaxed with its back held, which is a sudden quench.", "surface": "The slab was cut from the bulk crystal, with 7 atomic layers and an H-capped back. The lowest 2 layers and their H are held. For this impact it was repeated sideways, to 2 times the area and thickened by 2.7 Å of its crystal. The cell is Si₁₄₄Br₁₆H₃₂, over 236 Å², and 13.7 Å thick. Here only 64 atoms count as its back, and the rest are free.", "known_errors": "This is one trajectory, and no yield or mean. The first collision changes smoothly with the aim and the energy, but what leaves and what damage stays can change wholly with a shift of a few tenths of an Å, as a real surface's vibrations would bring. The surface is undamaged, where one under a plasma is soon disordered. The electrons stay in their ground state, so an ion's neutralisation energy and any heating of the electrons are left out. Along the part of its path that lies no more than 1 Å outside the slab, Lindhard and Scharff's formula puts the projectile's loss to them at 0.4 eV (1% of its energy), which is only a rough guide for so slow an atom. The usual cells' sizes and frictions were tested with the learned potential NEP89 and a ZBL repulsion, on 780 impacts of Ar at 25 to 75 eV on 13 surfaces, against cells of about 800 to 1,500 atoms, which for the amorphous ones were wider but no deeper. The projectile's fate was the same in 97%, and the energy that it kept differed by a mean 0.4% of the impact's. Where either cell lost an atom off its top, both lost as many in about 70%. The counts of broken bonds differed by 28% of their mean. This sort of impact hasn't been checked against measurements.", "depths": "Depths count down from the host's top, which is the highest atom of its own elements in the slab at rest, outside any loose molecule, and are negative above that. Bonds are judged by distance.", "first_atoms_near_the_line_of_flight_in_r²SCAN": [{"atom": "Br", "depth_Å": -2.1, "off_the_line_by_Å": 0.77, "bonded_to": "1 Si", "its_shortest_bond_Å": 2.22, "Bader_charge_e": -0.65}, {"atom": "Si", "depth_Å": 0.01, "off_the_line_by_Å": 0.1, "bonded_to": "3 Si and 1 Br", "its_shortest_bond_Å": 2.22, "Bader_charge_e": 0.57}, {"atom": "Si", "depth_Å": 1.21, "off_the_line_by_Å": 1.95, "bonded_to": "4 Si", "its_shortest_bond_Å": 2.35}, {"atom": "Si", "depth_Å": 4.02, "off_the_line_by_Å": 1.17, "bonded_to": "4 Si", "its_shortest_bond_Å": 2.33}], "outcome_in_r²SCAN": "The Ar is reflected, and keeps 4.79 eV (13.7% of its energy). Nothing else leaves within 536 fs. Once relaxed, atoms of the slab that have moved by over 1 Å: 1 Si and 2 Br (the deepest began level with the host's top), of which 1 took a like atom's place. The furthest move is 3.76 Å. Bonds between its remaining atoms that are broken: 2 Si–Br and 1 Si–Si. New ones: 3 Si–Br (2.23 to 2.41 Å).", "the_trajectory_in_r²SCAN": {"fs": 536, "steps": 205, "the_projectile's_greatest_depth_Å": -2.85, "its_closest_approaches_Å": {"Br": 1.55, "Si": 3.02}, "what_came_clear": [{"what": "Ar", "through": "the top", "clear_after_fs": 131, "kinetic_energy_far_away_eV": 4.79, "degrees_from_the_normal": 38, "turned_by_degrees": 142, "cost_of_the_rest_of_its_way_when_taken_out_eV": 0.01}], "greatest_kinetic_energy_of_one_of_the_slab's_atoms_eV": {"Si": {"in_the_trajectory": 1.45, "from_a_head-on_collision_of_two_free_atoms": 33.94}, "Br": {"in_the_trajectory": 17.97, "from_a_head-on_collision_of_two_free_atoms": 31.11}}, "where_the_energy_is_at_the_end_eV": {"the_motion_of_all_that_left": 4.79, "the_motion_of_all_that_stayed": 7.99, "potential_energy": 12.3, "taken_up_by_friction": 10.02, "lost_by_the_total's_error": -0.1}, "some_steps": {"columns": ["fs", "the projectile's depth, Å", "its kinetic energy, eV", "its nearest atom, Å", "the slab's kinetic energy, eV", "the potential energy, eV"], "rows": [[1.0, -5.87, 35.02, "Br 3.85", 0.0, -0.01], [6.0, -5.22, 34.97, "Br 3.22", 0.0, 0.04], [11.0, -4.57, 34.28, "Br 2.60", 0.0, 0.73], [16.2, -3.93, 29.75, "Br 2.00", 0.11, 5.16], [22.2, -3.3, 13.74, "Br 1.57", 2.98, 18.44], [23.8, -3.19, 10.49, "Br 1.55", 5.35, 19.35], [32.4, -2.93, 12.43, "Br 2.20", 17.56, 4.97], [41.0, -2.85, 8.85, "Br 2.03", 19.28, 6.91], [69.5, -3.53, 4.74, "Br 3.21", 25.65, 4.66], [82.8, -4.03, 4.78, "Br 3.47", 21.6, 8.68], [95.6, -4.51, 4.79, "Br 3.56", 18.31, 11.95], [122.6, -5.53, 4.81, "Br 4.06", 16.29, 13.61], [163.7, null, null, null, 9.15, 19.95], [499.7, null, null, null, 6.78, 14.3]]}}, "the_hardest_collision": {"about": "The step with the greatest force on the projectile, before anything had left. Its potential energy counts from the slab at rest and the projectile far away, and is a single point in each method on r²SCAN's structures. ", "fs": 23.8, "depth_Å": -3.19, "nearest_atom": "Br", "distance_Å": 1.55, "r²SCAN_force_eV_per_Å": 52.5, "the_projectile's_kinetic_energy_eV": 10.49, "potential_energy_eV": {"r²SCAN": 19.35, "r²SCAN+rVV10": 19.2, "PBEsol": 18.27, "RPBE": 19.45}, "the_methods'_spread": "1.18 eV, which is 3% of the impact's energy", "potential_energy_in_tests_eV": {"r²SCAN with a cutoff of 600 eV": 19.32}}, "afterwards": {"about": "The slab was relaxed in r²SCAN to forces of 0.06 eV/Å, which can leave a few tenths of an eV of strain. The lasting energy is that of this slab, and of each atom or group that was taken out, relaxed and at rest, over the untouched slab's and the free projectile's. The other methods' are single points on r²SCAN's structures. One k-point couples the damage to its periodic images, so each method's value includes +0.20 eV, by which a shifted 2×2 mesh changes r²SCAN's on the same structures.", "lasting_energy_eV (negative is downhill)": {"r²SCAN": 2.61, "r²SCAN+rVV10": 2.53, "PBEsol": 2.17, "RPBE": 2.75}, "methods_on_its_sign": "they agree", "starting_places_with_no_like_atom_within_1_Å": "1 Si and 1 Br", "the_furthest_moves_of_over_1_Å": ["Br from -3.31 3.18 2.10 to -0.63 0.54 2.05", "Br from -0.61 0.48 2.10 to -3.61 2.13 0.64", "Si from -3.82 3.69 0.00 to -3.39 4.53 0.74"]}, "starting_structure": {"about": "36 atoms at and beneath the first contact, relaxed in r²SCAN. All places are in Cartesian Å, with x and y from the aim, and z from the host's top. The line of flight crosses x = y = 0 at z = -0.01.", "cell": [[10.872, 10.872, 0.0], [-10.872, 10.872, 0.0], [0.0, 0.0, 27.7]], "r²SCAN_gap_on_these_k-points_eV": 1.2, "atoms": ["Br -0.61 0.48 2.10", "Br 2.13 -2.26 2.10", "Br 2.12 3.19 2.10", "Br -3.32 -2.24 2.10", "Br -3.31 3.18 2.10", "Br 4.85 0.46 2.10", "Br -0.59 -4.98 2.10", "Si -0.09 -0.03 -0.01", "Si 1.61 -1.74 0.00", "Si 2.62 2.68 -0.01", "Si -2.81 -2.75 -0.01", "Si 4.33 0.98 0.00", "Si -1.10 -4.46 0.00", "Si -3.82 3.69 0.00", "Si 3.41 -0.82 -1.20", "Si 0.69 -3.54 -1.20", "Si -2.02 4.61 -1.20", "Si -4.74 1.90 -1.20", "Si 0.83 1.76 -1.21", "Si -1.89 -0.96 -1.21", "Si 3.55 4.48 -1.21", "Si -4.61 -3.67 -1.21", "Si -0.60 3.19 -2.45", "Si -3.32 0.47 -2.45", "Si 4.84 -2.25 -2.45", "Si 2.12 -4.96 -2.45", "Si 2.12 0.47 -2.69", "Si -0.59 -2.25 -2.69", "Si -1.96 1.83 -3.84", "Si 0.76 4.55 -3.84", "Si -4.67 -0.89 -3.84", "Si 3.48 1.83 -4.02", "Si -1.95 -3.61 -4.02", "Si 0.76 -0.89 -4.02", "Si -0.62 0.49 -5.29", "Si 2.15 -2.28 -5.29"]}, "run_times": ["r²SCAN relaxation in VASP (192 atoms): 1,240 s on 32 vCPUs (AMD EPYC).", "single points of a free atom or molecule in VASP, in several spin states (r²SCAN), 2 runs (1 atoms): 32 to 34 s each on 16 vCPUs (AMD EPYC, Intel Xeon).", "a leg of a r²SCAN trajectory in VASP, 5 runs (193 atoms): 5,043 to 7,417 s each on 32 vCPUs (AMD EPYC, Intel Xeon).", "single points in VASP (r²SCAN, r²SCAN+rVV10, PBEsol, RPBE), 3 runs (192 to 193 atoms): 557 to 1,385 s each on 32 vCPUs (AMD EPYC, Intel Xeon).", "single points of a free atom or molecule in VASP, in several spin states (r²SCAN, r²SCAN+rVV10, PBEsol, RPBE) (1 atoms): 54 s on 16 vCPUs (AMD EPYC).", "r²SCAN relaxation in VASP, after an impact (192 atoms): 4,596 s on 32 vCPUs (Intel Xeon).", "single point in VASP (r²SCAN), 4 runs (192 to 193 atoms): 400 to 1,527 s each on 32 vCPUs (AMD EPYC, Intel Xeon).", "r²SCAN single point in VASP, with Bader's charges by critic2 (192 atoms): 284 s on 32 vCPUs (AMD EPYC)."]}